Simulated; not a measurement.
{"material": "Pm-3m Ti₃InN(100) on P6₃mc InN(11-20)", "family": "metals on semiconductors and insulators", "design": {"substrate": "InN", "film": "Ti3InN", "fit": 1}, "method": "One abrupt interface between two stoichiometric slabs in vacuum, at 0 K, with the film strained to the substrate. Indices are on the axes of each space group's standard setting. Each crystal was relaxed beforehand in r²SCAN+rVV10 in VASP. The learned potential PET-MAD ranked its faces and endings, and with D3 chose the arrangement, and but for magnetic metals and some other magnets set the film's thinning and inner displacements and each slab's far face, which DFT holds as they are. r²SCAN+rVV10 in our DFT code (PAW, 480 eV, dipole correction) relaxed up to 6 Å on each side of the interface, and the same atoms of each slab alone, for up to three pairs of endings. The values are those of the pair with the highest work of separation less the cost of its two cuts, which is the potential's less what the bare slabs gain in DFT. Band edges are those of the unstrained bulk crystals in HSE06, plus any spin–orbit shift from r²SCAN in VASP, lined up by the atoms' potentials in each slab's middle, and followed to the interface along any field there.", "check_against_measurements": {"summary": "The barriers were compared with published measurements on 249 pairs, whatever face was measured and with a pair's two barriers related by its measured gap, and were 0.45 eV off for electrons and 0.53 for holes (root mean square), with the largest misses on wide gaps. Their differences between two substrates under one metal beat predicting none, though for electrons only narrowly without the gaps of over 5 eV, but those between two metals on one substrate didn't: they were 0.44 eV off against 0.38, though 70% of those measured at 0.2 eV or more had the right sign. The works were compared with those of 62 pairs, mostly from liquid drops on ceramics or glass and then raised by 28% (the median by which the solid metals' calculated surface energies exceed their liquids' measured surface tensions), and were 0.76 J/m² too high on average, most of all on nitrides, SiC and diamond, and their differences were worse than predicting none (1.04 against 0.54 J/m²). The dipole is unchecked. Where two metals' barriers were calculated to differ by 0.65 eV or more, the measured difference was typically a third of that, so a ranking of metals is the calculation's, and may not hold in real contacts. The 25 electron barriers that were calculated at 0.6 eV or less, with 1.5 eV or more for holes, were 0.5 eV too low on average. About a fifth of the library was added after this comparison: most of its magnets, ordered alloys and semimetals, every crystal of over 24 atoms, and those with Pr, Nd or a noble gas. Eleven electron barriers with those metals, seven of them Cr's, were then 0.77 eV off, or 0.43 without Cr on BN, which was 2.2 eV too low. Three more were stopped unfinished.", "properties": {"electron barrier": {"bar": "missed, with an error in a change of substrate of 0.63 eV, against a bar of 0.40 and 1.31 for predicting no change", "least_change_taken_as_resolved": "0.65 eV"}, "hole barrier": {"bar": "missed, with an error in a change of substrate of 0.80 eV, against a bar of 0.40 and 1.71 for predicting no change", "least_change_taken_as_resolved": "0.8 eV"}}, "failed": {"a barrier's change between two metals on one substrate": "an error of 0.44 eV, against a bar of 0.40 and 0.38 for predicting no change", "work of separation": "an error in a change of 1.04 J/m², against a bar of 0.45 and 0.54 for predicting no change"}}, "known_limit": "Against measurements of liquid metals on crystals with a gap, this method's works of separation did worse than predicting no change. They are those of ideal, clean faces, and can be many times the measured ones, above all on diamond, SiC and nitrides.", "warnings": ["Nothing tests how far the two crystals would react in time, or whether this interface could be grown. Other faces, endings or oxygen contents can give very different values."], "caution": "Some of these results are doubtful; see the notes after them.", "substrate": {"formula": "InN", "space_group": "P6_3mc", "lattice_lengths_A": [3.54, 3.54, 5.723], "face": "(11-20)", "cells_in_the_ending": 1, "outer_planes_before_relaxing": "In₂N₂, In₂N₂ at 1.8 Å", "on_the_relaxed_bare_face": "each element's outermost atom lies at a depth of 0.0 Å for N and 0.2 Å for In", "hse06_gap_eV": 0.68, "r2scan_rvv10_gap_without_spin_orbit_coupling_eV": 0.04, "spin_orbit_coupling_included": true, "bare_ionisation_energy_eV": 5.95, "bare_electron_affinity_eV": 5.27}, "film": {"formula": "Ti3InN", "space_group": "Pm-3m", "lattice_lengths_A": [4.179, 4.179, 4.179], "face": "(100)", "cells_in_the_ending": 1, "outer_planes_before_relaxing": "Ti₂N, TiIn at 2.1 Å", "on_the_relaxed_bare_face": "each element's outermost atom lies at a depth of 0.0 Å for N, 0.3 Å for Ti and 2.2 Å for In", "note": "The lattice lengths are the unstrained crystal's, and the bare levels the strained film's.", "bare_work_function_eV": 3.68}, "fit": "2 cells of Ti₃InN(100) on 1 of InN(11-20), with [01-1] along [0001], in 35.1 Å² and 82 atoms; the film is strained by +3.8% and −3.1% in the plane and −0.1% along its normal", "values": {"electron_barrier_eV": -0.79, "hole_barrier_eV": 1.48, "work_of_separation_J_per_m2": 2.9, "shortest_distance_across_A": 1.85, "interface_dipole_eV": -0.79}, "standard_errors": {"work_of_separation_J_per_m2": 0.04, "electron_barrier_eV": 0.8, "hole_barrier_eV": 0.8, "interface_dipole_eV": 0.88, "shortest_distance_across_A": 0.08}, "definitions": {"electron_barrier_eV": "The substrate's conduction edge less the Fermi level.", "hole_barrier_eV": "The Fermi level less the substrate's valence edge.", "work_of_separation_J_per_m2": "The energy to part the interface into two relaxed slabs, with the film still strained.", "shortest_distance_across_A": "The shortest distance between an atom of the substrate and one of the film.", "interface_dipole_eV": "How far joining raises the film's levels against the substrate's, from where a common vacuum level puts them.", "standard_errors": "Rough allowances for tied endings, a field in a slab, charge in r²SCAN's bands or a semimetal's gap on the k-mesh. They aren't statistical, and leave out the method's own error."}, "search": ["the learned potential PET-MAD, with D3's dispersion, relaxed 32 placings of 2 pairs of endings, and has a work of separation of 3.05 J/m² for this one", "InN ends, before relaxing and in one cell of its face, in In₂N₂, In₂N₂ at 1.8 Å", "Ti₃InN ends, before relaxing and in one cell of its face, in Ti₂N, TiIn at 2.1 Å"], "other_endings": ["in the same DFT with Ti₃InN ending in TiIn, Ti₂N at 2.1 Å, which ranks 0.03 J/m² behind: electron barrier −0.93 eV, hole barrier 1.62 eV, dipole −0.01 eV and work of separation 2.81 J/m², with a bare work function of 4.32 eV for Ti₃InN and Ti–N nearest across (its joined cell's furthest atom, of In, moved 0.23 Å; less sure, for charge in r²SCAN's own bands and a negative barrier)", "another pair of endings ties with the first, in this ranking or in the potential's alone, so its values could have come first"], "bonding": "shortest distance across 1.85 Å (Ti–N, the film's atom first); contacts within 1.17 times their covalent radii and 0.7 Å of both atoms' shortest: Ti–N 5.7 per nm² at 1.85–1.86 Å, Ti–In 5.7 per nm² at 2.73–2.79 Å", "structure": {"cell_A": [[5.723, 0.0, 0.0], [0.0, 6.132, 0.0], [0.0, 0.0, 48.0]], "symbols": "In In N N In In N N In In N N In In N N In In N N In In N N In In N N In In N N In In N N In In N N In In N N In In N N In In N N Ti In Ti Ti N Ti In Ti Ti N Ti In Ti Ti N Ti In Ti Ti N Ti In Ti Ti N Ti In Ti Ti N", "substrate_atoms": 52, "positions_from_the_learned_potential_A": [[5.6, 3.88, 7.1], [2.74, 2.25, 7.1], [3.57, 4.13, 6.85], [0.71, 2.0, 6.85], [0.01, 0.99, 8.6], [2.87, 5.14, 8.6], [3.57, 1.03, 8.64], [0.71, 5.1, 8.64], [0.0, 4.08, 10.44], [2.87, 2.05, 10.44], [3.56, 4.1, 10.4], [0.7, 2.03, 10.4], [0.01, 1.02, 12.18], [2.87, 5.11, 12.18], [3.57, 1.02, 12.18], [0.7, 5.11, 12.18], [0.01, 4.09, 13.95], [2.87, 2.04, 13.95], [3.57, 4.09, 13.95], [0.7, 2.04, 13.95], [0.01, 1.02, 15.72], [2.87, 5.11, 15.72], [3.57, 1.02, 15.72], [0.7, 5.11, 15.72], [0.01, 4.09, 17.49], [2.87, 2.04, 17.49], [3.57, 4.09, 17.49], [0.7, 2.04, 17.49], [0.01, 1.02, 19.26], [2.87, 5.11, 19.26], [3.57, 1.02, 19.26], [0.7, 5.11, 19.26], [0.01, 4.09, 21.03], [2.87, 2.04, 21.03], [3.57, 4.09, 21.03], [0.7, 2.04, 21.03], [0.01, 1.02, 22.8], [2.87, 5.11, 22.8], [3.57, 1.02, 22.8], [0.7, 5.11, 22.8], [0.01, 4.08, 24.54], [2.86, 2.06, 24.54], [3.56, 4.1, 24.59], [0.7, 2.04, 24.59], [0.01, 1.0, 26.33], [2.87, 5.13, 26.32], [3.57, 1.04, 26.32], [0.71, 5.1, 26.31], [0.14, 4.21, 28.17], [2.98, 1.97, 28.12], [3.56, 4.14, 28.11], [0.67, 1.94, 28.15], [4.97, 3.0, 40.98], [4.97, 6.07, 41.15], [0.68, 4.53, 39.04], [3.54, 4.54, 39.04], [4.97, 3.0, 38.93], [4.97, 3.01, 36.9], [4.97, 6.07, 36.91], [0.69, 4.53, 34.8], [3.53, 4.52, 34.85], [4.97, 3.0, 34.83], [4.97, 2.98, 32.74], [4.98, 6.08, 32.88], [0.57, 4.81, 30.83], [3.4, 4.23, 29.97], [4.94, 2.94, 30.72], [2.11, 6.07, 40.98], [2.11, 3.01, 41.15], [3.54, 1.47, 39.04], [0.68, 1.47, 39.04], [2.11, 6.07, 38.93], [2.11, 6.07, 36.9], [2.11, 3.01, 36.91], [3.53, 1.48, 34.81], [0.7, 1.49, 34.86], [2.11, 6.07, 34.84], [2.14, 6.1, 32.75], [2.11, 3.01, 32.67], [3.69, 1.19, 30.72], [0.84, 1.79, 30.01], [2.13, 6.02, 30.63]], "relaxed_positions_A": [[5.6, 3.88, 7.1], [2.74, 2.25, 7.1], [3.57, 4.13, 6.85], [0.71, 2.0, 6.85], [0.01, 0.99, 8.6], [2.87, 5.14, 8.6], [3.57, 1.03, 8.64], [0.71, 5.1, 8.64], [0.0, 4.08, 10.44], [2.87, 2.05, 10.44], [3.56, 4.1, 10.4], [0.7, 2.03, 10.4], [0.01, 1.02, 12.18], [2.87, 5.11, 12.18], [3.57, 1.02, 12.18], [0.7, 5.11, 12.18], [0.01, 4.09, 13.95], [2.87, 2.04, 13.95], [3.57, 4.09, 13.95], [0.7, 2.04, 13.95], [0.01, 1.02, 15.72], [2.87, 5.11, 15.72], [3.57, 1.02, 15.72], [0.7, 5.11, 15.72], [0.01, 4.09, 17.49], [2.87, 2.04, 17.49], [3.57, 4.09, 17.49], [0.7, 2.04, 17.49], [0.01, 1.02, 19.26], [2.87, 5.11, 19.26], [3.57, 1.02, 19.26], [0.7, 5.11, 19.26], [0.01, 4.09, 21.03], [2.87, 2.04, 21.03], [3.57, 4.09, 21.03], [0.7, 2.04, 21.03], [0.01, 1.02, 22.8], [2.87, 5.11, 22.8], [3.57, 1.02, 22.8], [0.7, 5.11, 22.8], [0.01, 4.08, 24.56], [2.87, 2.07, 24.55], [3.57, 4.1, 24.58], [0.71, 2.04, 24.58], [0.01, 1.01, 26.33], [2.89, 5.14, 26.33], [3.58, 1.05, 26.32], [0.73, 5.1, 26.32], [0.18, 4.26, 28.21], [2.99, 2.0, 28.13], [3.59, 4.16, 28.11], [0.68, 1.97, 28.11], [4.98, 2.93, 41.0], [4.98, 6.0, 41.17], [0.68, 4.46, 39.06], [3.55, 4.46, 39.06], [4.97, 2.93, 38.95], [4.98, 2.93, 36.92], [4.98, 6.0, 36.93], [0.68, 4.47, 34.8], [3.54, 4.45, 34.85], [4.98, 2.94, 34.85], [5.0, 2.85, 32.79], [4.95, 5.98, 32.8], [0.67, 4.63, 30.87], [3.48, 4.33, 29.95], [4.97, 2.9, 30.76], [2.12, 5.99, 41.0], [2.12, 2.93, 41.17], [3.55, 1.39, 39.06], [0.69, 1.4, 39.06], [2.11, 5.99, 38.95], [2.12, 6.0, 36.92], [2.12, 2.93, 36.93], [3.54, 1.4, 34.85], [0.7, 1.42, 34.9], [2.12, 5.98, 34.85], [2.08, 6.14, 32.78], [2.14, 2.96, 32.7], [3.62, 1.3, 30.76], [0.75, 1.62, 29.92], [2.16, 5.97, 30.65]], "largest_force_eV_per_A": 0.046}, "notes_on_the_results": {"warnings": ["r²SCAN all but closes InN's gap, so its edges are less sure.", "The Fermi level has reached r²SCAN's own conduction band, whose carriers hold it back, so the barriers are less sure. The edges are read just behind the relaxed atoms.", "A negative barrier's size isn't reliable, since the edges were corrected after the charge had settled, and the k-mesh misses the band's extremum. It means that there is little or no barrier, and that the other is about the gap."]}, "run_times": ["structure search with the learned potential PET-MAD and D3 (82 atoms): 209 s on 16 vCPUs (AMD EPYC).", "r²SCAN+rVV10 potentials and edges of a bulk crystal in our DFT code (4 atoms): 4 s on 16 vCPUs (AMD EPYC).", "HSE06 band edges of a bulk crystal in our DFT code (4 atoms): 6 s on 16 vCPUs (AMD EPYC).", "r²SCAN+rVV10 relaxation of a slab in our DFT code, 5 runs (30 to 82 atoms): 63 to 504 s each on 16 vCPUs (Intel Xeon).", "r²SCAN+rVV10 single point of a slab in our DFT code, 5 runs (30 to 82 atoms): 36 to 386 s each on 16 vCPUs (Intel Xeon)."]}